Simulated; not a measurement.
{"material": "Pmmn TaNi₃(010) on I-42m Cu₂CdGeTe₄(001)", "family": "metals on semiconductors and insulators", "design": {"substrate": "Cu2CdGeTe4", "film": "TaNi3", "fit": 1}, "method": "One abrupt interface between two stoichiometric slabs in vacuum, at 0 K, with the film strained to the substrate. Indices are on the axes of each space group's standard setting. Each crystal was relaxed beforehand in r²SCAN+rVV10 in VASP. The learned potential PET-MAD ranked its faces and endings, and with D3 chose the arrangement, and but for magnetic metals and some other magnets set the film's thinning and inner displacements and each slab's far face, which DFT holds as they are. r²SCAN+rVV10 in our DFT code (PAW, 480 eV, dipole correction) relaxed up to 6 Å on each side of the interface, and the same atoms of each slab alone, for up to three pairs of endings. The values are those of the pair with the highest work of separation less the cost of its two cuts, which is the potential's less what the bare slabs gain in DFT. Band edges are those of the unstrained bulk crystals in HSE06, plus any spin–orbit shift from r²SCAN in VASP, lined up by the atoms' potentials in each slab's middle, and followed to the interface along any field there.", "check_against_measurements": {"summary": "The barriers were compared with published measurements on 249 pairs, whatever face was measured and with a pair's two barriers related by its measured gap, and were 0.45 eV off for electrons and 0.53 for holes (root mean square), with the largest misses on wide gaps. Their differences between two substrates under one metal beat predicting none, though for electrons only narrowly without the gaps of over 5 eV, but those between two metals on one substrate didn't: they were 0.44 eV off against 0.38, though 70% of those measured at 0.2 eV or more had the right sign. The works were compared with those of 62 pairs, mostly from liquid drops on ceramics or glass and then raised by 28% (the median by which the solid metals' calculated surface energies exceed their liquids' measured surface tensions), and were 0.76 J/m² too high on average, most of all on nitrides, SiC and diamond, and their differences were worse than predicting none (1.04 against 0.54 J/m²). The dipole is unchecked. Where two metals' barriers were calculated to differ by 0.65 eV or more, the measured difference was typically a third of that, so a ranking of metals is the calculation's, and may not hold in real contacts. The 25 electron barriers that were calculated at 0.6 eV or less, with 1.5 eV or more for holes, were 0.5 eV too low on average. About a fifth of the library was added after this comparison: most of its magnets, ordered alloys and semimetals, every crystal of over 24 atoms, and those with Pr, Nd or a noble gas. Eleven electron barriers with those metals, seven of them Cr's, were then 0.77 eV off, or 0.43 without Cr on BN, which was 2.2 eV too low. Three more were stopped unfinished.", "properties": {"electron barrier": {"bar": "missed, with an error in a change of substrate of 0.63 eV, against a bar of 0.40 and 1.31 for predicting no change", "least_change_taken_as_resolved": "0.65 eV"}, "hole barrier": {"bar": "missed, with an error in a change of substrate of 0.80 eV, against a bar of 0.40 and 1.71 for predicting no change", "least_change_taken_as_resolved": "0.8 eV"}}, "failed": {"a barrier's change between two metals on one substrate": "an error of 0.44 eV, against a bar of 0.40 and 0.38 for predicting no change", "work of separation": "an error in a change of 1.04 J/m², against a bar of 0.45 and 0.54 for predicting no change"}}, "warnings": ["Spin–orbit coupling may close or invert Cu₂CdGeTe₄'s gap, which these edges don't allow for, so they may be out by a few tenths of an eV.", "Nothing tests how far the two crystals would react in time, or whether this interface could be grown. Other faces, endings or oxygen contents can give very different values."], "caution": "Some of these results are doubtful; see the notes after them.", "substrate": {"formula": "Cu2CdGeTe4", "space_group": "I-42m", "lattice_lengths_A": [6.153, 6.153, 11.938], "face": "(001)", "cells_in_the_ending": 1, "outer_planes_before_relaxing": "Cu, Te₂ at 1.3 Å, CdGe at 3.0 Å (the cut goes through a plane of Cu₂, and leaves it partly filled, with Cu)", "on_the_relaxed_bare_face": "each element's outermost atom lies at a depth of 0.0 Å for Cu, 0.1 Å for Te, 1.6 Å for Cd and 1.8 Å for Ge", "hse06_gap_eV": 0.53, "r2scan_rvv10_gap_without_spin_orbit_coupling_eV": 0.16, "spin_orbit_coupling_included": true, "bare_ionisation_energy_eV": 4.84, "bare_electron_affinity_eV": 4.32}, "film": {"formula": "TaNi3", "space_group": "Pmmn", "lattice_lengths_A": [4.198, 5.043, 4.493], "face": "(010)", "cells_in_the_ending": 1, "outer_planes_before_relaxing": "Ni₂, TaNi at 1.3 Å, Ni₂ at 2.5 Å", "on_the_relaxed_bare_face": "each element's outermost atom lies at a depth of 0.0 Å for Ni and 1.2 Å for Ta", "note": "The lattice lengths are the unstrained crystal's, and the bare levels the strained film's.", "bare_work_function_eV": 4.73}, "fit": "2 cells of TaNi₃(010) on 1 of Cu₂CdGeTe₄(001), with [101] along [100], in 37.9 Å² and 72 atoms; the film is strained by +3.6% and −3.2% in the plane and +0.4% along its normal", "values": {"electron_barrier_eV": 0.18, "hole_barrier_eV": 0.35, "work_of_separation_J_per_m2": 3.09, "shortest_distance_across_A": 2.33, "interface_dipole_eV": 0.24}, "standard_errors": {"electron_barrier_eV": 0.2, "hole_barrier_eV": 0.2, "interface_dipole_eV": 0.2}, "definitions": {"electron_barrier_eV": "The substrate's conduction edge less the Fermi level.", "hole_barrier_eV": "The Fermi level less the substrate's valence edge.", "work_of_separation_J_per_m2": "The energy to part the interface into two relaxed slabs, with the film still strained.", "shortest_distance_across_A": "The shortest distance between an atom of the substrate and one of the film.", "interface_dipole_eV": "How far joining raises the film's levels against the substrate's, from where a common vacuum level puts them.", "standard_errors": "Rough allowances for tied endings, a field in a slab, charge in r²SCAN's bands or a semimetal's gap on the k-mesh. They aren't statistical, and leave out the method's own error."}, "search": ["the learned potential PET-MAD, with D3's dispersion, relaxed 48 placings of 3 pairs of endings, and has a work of separation of 3.12 J/m² for this one", "Cu₂CdGeTe₄ ends, before relaxing and in one cell of its face, in Cu, Te₂ at 1.3 Å, CdGe at 3.0 Å (the cut goes through a plane of Cu₂, and leaves it partly filled, with Cu)", "TaNi₃ ends, before relaxing and in one cell of its face, in Ni₂, TaNi at 1.3 Å, Ni₂ at 2.5 Å"], "other_endings": ["in the same DFT with TaNi₃ ending in Ni, TaNi at 1.3 Å, Ni₂ at 2.5 Å (the cut goes through a plane of Ni₂, and leaves it partly filled, with Ni), which ranks 0.66 J/m² behind: electron barrier 0.44 eV, hole barrier 0.09 eV, dipole −0.41 eV and work of separation 2.67 J/m², with a bare work function of 4.34 eV for TaNi₃ and Ni–Cu nearest across (its joined cell's furthest atom, of Cu, moved 1.94 Å; less sure, for charge in r²SCAN's own bands, a rearranged joined cell, a rearranged bare slab and the start of a reaction or of mixing)", "in the same DFT with TaNi₃ ending in TaNi, Ni₂ at 1.3 Å, TaNi at 2.5 Å, which ranks 0.79 J/m² behind: electron barrier 0.16 eV, hole barrier 0.36 eV, dipole −0.62 eV and work of separation 2.31 J/m², with a bare work function of 3.85 eV for TaNi₃ and Ni–Cu nearest across (its joined cell's furthest atom, of Cu, moved 2.40 Å; less sure, for charge in r²SCAN's own bands, a rearranged joined cell and a rearranged bare slab)"], "bonding": "shortest distance across 2.33 Å (Ni–Ge, the film's atom first); contacts within 1.17 times their covalent radii and 0.7 Å of both atoms' shortest: Ni–Ge 13.2 per nm² at 2.33–2.50 Å, Ni–Cu 13.2 per nm² at 2.51–2.59 Å, Ni–Te 21.1 per nm² at 2.55–2.75 Å, Ta–Te 5.3 per nm² at 2.87–2.88 Å", "structure": {"cell_A": [[6.153, 0.0, 0.0], [0.0, 6.153, 0.0], [0.0, 0.0, 48.0]], "symbols": "Cu Te Te Cd Ge Te Te Cu Cu Te Te Cd Ge Te Te Cu Cu Te Te Cd Ge Te Te Cu Cu Te Te Cd Ge Te Te Cu Ta Ni Ni Ni Ta Ni Ni Ni Ta Ni Ni Ni Ta Ni Ni Ni Ta Ni Ni Ni Ta Ni Ni Ni Ta Ni Ni Ni Ta Ni Ni Ni Ta Ni Ni Ni Ta Ni Ni Ni", "substrate_atoms": 32, "positions_from_the_learned_potential_A": [[3.08, 0.03, 7.33], [1.26, 4.59, 7.37], [4.93, 1.58, 7.37], [3.07, 3.07, 8.94], [6.15, 6.15, 9.06], [4.67, 4.69, 10.67], [1.47, 1.46, 10.67], [0.0, 3.08, 12.0], [3.08, 0.0, 12.0], [4.53, 1.63, 13.34], [1.63, 4.53, 13.34], [0.0, 0.0, 14.99], [3.08, 3.08, 14.99], [1.63, 1.63, 16.63], [4.53, 4.53, 16.63], [3.08, 0.0, 17.97], [0.0, 3.08, 17.97], [1.45, 4.7, 19.31], [4.7, 1.45, 19.31], [3.08, 3.08, 20.96], [0.0, 0.0, 20.96], [4.7, 4.7, 22.6], [1.45, 1.45, 22.6], [0.0, 3.08, 23.94], [3.08, 0.0, 23.94], [4.27, 1.89, 25.32], [1.85, 4.31, 25.35], [6.05, 6.1, 25.19], [1.33, 4.83, 28.24], [1.63, 1.51, 27.78], [4.65, 4.52, 27.79], [4.36, 1.79, 27.99], [4.86, 4.37, 40.55], [4.28, 1.87, 40.67], [3.28, 5.95, 39.44], [5.78, 0.37, 39.49], [4.23, 1.92, 38.21], [4.75, 4.47, 38.17], [5.79, 0.36, 36.9], [3.26, 5.97, 36.91], [4.82, 4.41, 35.64], [4.3, 1.85, 35.65], [3.26, 5.98, 34.38], [5.79, 0.36, 34.4], [4.24, 1.91, 33.09], [4.74, 4.49, 33.14], [5.81, 0.35, 31.84], [3.25, 5.98, 31.86], [4.79, 4.44, 30.64], [4.33, 1.82, 30.54], [3.23, 6.0, 29.29], [5.88, 0.28, 29.3], [1.78, 1.29, 40.55], [1.2, 4.95, 40.67], [0.2, 2.87, 39.44], [2.7, 3.45, 39.49], [1.15, 5.0, 38.21], [1.68, 1.4, 38.17], [2.72, 3.44, 36.9], [0.19, 2.89, 36.91], [1.74, 1.34, 35.64], [1.23, 4.93, 35.65], [0.18, 2.9, 34.38], [2.72, 3.43, 34.4], [1.16, 4.99, 33.12], [1.67, 1.41, 33.14], [2.73, 3.43, 31.85], [0.17, 2.91, 31.86], [1.71, 1.36, 30.64], [1.24, 4.91, 30.6], [0.15, 2.93, 29.29], [2.77, 3.38, 29.34]], "relaxed_positions_A": [[3.08, 0.03, 7.33], [1.26, 4.59, 7.37], [4.93, 1.58, 7.37], [3.07, 3.07, 8.94], [6.15, 6.15, 9.06], [4.67, 4.69, 10.67], [1.47, 1.46, 10.67], [0.0, 3.08, 12.0], [3.08, 0.0, 12.0], [4.53, 1.63, 13.34], [1.63, 4.53, 13.34], [0.0, 0.0, 14.99], [3.08, 3.08, 14.99], [1.63, 1.63, 16.63], [4.53, 4.53, 16.63], [3.08, 0.0, 17.97], [0.0, 3.08, 17.97], [1.45, 4.7, 19.31], [4.7, 1.45, 19.31], [3.08, 3.08, 20.96], [0.0, 0.0, 20.96], [4.7, 4.7, 22.6], [1.45, 1.45, 22.6], [0.0, 3.08, 23.94], [3.08, 0.0, 23.94], [4.32, 1.84, 25.34], [1.9, 4.27, 25.35], [6.08, 6.04, 25.19], [1.34, 4.83, 28.25], [1.65, 1.51, 27.8], [4.65, 4.5, 27.81], [4.35, 1.8, 28.03], [4.86, 4.37, 40.58], [4.28, 1.87, 40.7], [3.28, 5.95, 39.47], [5.79, 0.37, 39.52], [4.24, 1.92, 38.24], [4.76, 4.47, 38.21], [5.8, 0.36, 36.93], [3.27, 5.97, 36.94], [4.82, 4.41, 35.68], [4.31, 1.85, 35.68], [3.27, 5.97, 34.4], [5.8, 0.36, 34.42], [4.25, 1.91, 33.12], [4.74, 4.49, 33.16], [5.81, 0.35, 31.86], [3.27, 5.98, 31.9], [4.8, 4.44, 30.68], [4.34, 1.82, 30.57], [3.25, 6.02, 29.32], [5.89, 0.27, 29.29], [1.79, 1.29, 40.58], [1.21, 4.95, 40.7], [0.21, 2.87, 39.47], [2.71, 3.45, 39.52], [1.16, 4.99, 38.24], [1.68, 1.39, 38.21], [2.72, 3.44, 36.93], [0.19, 2.89, 36.94], [1.75, 1.34, 35.68], [1.24, 4.92, 35.68], [0.18, 2.89, 34.4], [2.72, 3.44, 34.43], [1.16, 5.0, 33.15], [1.67, 1.42, 33.16], [2.73, 3.43, 31.89], [0.18, 2.89, 31.9], [1.72, 1.36, 30.67], [1.26, 4.9, 30.63], [0.14, 2.91, 29.32], [2.78, 3.38, 29.35]], "largest_force_eV_per_A": 0.021}, "notes_on_the_results": {"known_limit": "Against measurements of liquid metals on crystals with a gap, this method's works of separation did worse than predicting no change. They are those of ideal, clean faces, and can be many times the measured ones, above all on diamond, SiC and nitrides. Our DFT code often warns that a k-mesh, which is shifted off Γ, lacks the crystal's symmetry. For 107 bulk crystals with that warning, the HSE06 gaps were within 0.1 eV of VASP's. Its effect on the slabs is untested. ", "warnings": ["Cu₂CdGeTe₄'s bare levels, and so the dipole, are those of its partly filled plane, and may be far from a real surface's. So may the line-up, where the crystals hardly bond.", "The Fermi level has reached r²SCAN's own conduction band, whose carriers hold it back, so the barriers are less sure. The edges are read just behind the relaxed atoms.", "The joined cell has rearranged, moving an atom of Cu in Cu₂CdGeTe₄ by 2.9 Å, and another search could end elsewhere.", "Alone, the slab of Cu₂CdGeTe₄ has rearranged, moving an atom of Cu by 1.3 Å. Its bare levels are that slab's, and the work is measured against it."]}, "run_times": ["structure search with the learned potential PET-MAD and D3 (72 atoms): 227 s on 16 vCPUs (AMD EPYC).", "r²SCAN+rVV10 potentials and edges of a bulk crystal in our DFT code (8 atoms): 7 s on 16 vCPUs (AMD EPYC).", "HSE06 band edges of a bulk crystal in our DFT code (8 atoms): 37 s on 16 vCPUs (AMD EPYC).", "r²SCAN+rVV10 relaxation of a slab in our DFT code, 7 runs (32 to 72 atoms): 33 to 490 s each on 16 vCPUs (AMD EPYC).", "r²SCAN+rVV10 single point of a slab in our DFT code, 7 runs (32 to 72 atoms): 38 to 331 s each on 16 vCPUs (AMD EPYC, Intel Xeon)."]}